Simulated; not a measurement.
{"subject": "Segregation of W to the Σ5 (210)[001] symmetric tilt boundary of Cu (fcc)", "series": ["Guests at the Σ5 (210)[001] symmetric tilt boundary of Cu (fcc), in which the guest changes", "W at the grain boundaries of Cu (fcc), in which the boundary changes", "W at the Σ5 (210)[001] symmetric tilt boundary of fcc metals, in which the host changes"], "method": "Plane-wave PAW r²SCAN, at a cutoff of 450 eV, with no spin–orbit coupling, zero-point energy or entropy. The periodic cell has 180 sites and one guest for every 0.86 nm² of the boundary, 8.8 Å from its images. Its size is fixed, and its second boundary, whose atoms are held, is 12.3 Å away. The learned potential PET-MAD proposed forms at the boundary from 20 starts. r²SCAN relaxed 6 of those forms, mostly the likeliest to be lowest. The perfect crystal, in a cell of 108 sites, was searched likewise. The starts had the guest both on sites and in holes, and an atom that it replaces goes to the perfect crystal. A guest beside a vacancy wasn't tried, and a large one may lie lower there. Relaxations ran to 0.015 eV/Å, looser than the program's default, on 4 k-points with a Gaussian smearing of 0.25 eV. Each energy is a single point on 27 k-points, at a smearing of 0.15 eV, with a search for lower electronic states, extrapolated to no smearing. In those the program solves a few k-points and interpolates to the rest, which isn't its default, and the search's trials take a coarser mesh. The other cells' meshes are about as dense. The other methods are such single points on r²SCAN's lowest structures, scaled to their own volume of Cu: PBEsol (360 eV, lengths × 0.9964) and RPBE (360 eV, lengths × 1.0269). Neighbours are an element's atoms up to 1.25 times as far as its nearest. A segregation energy is a form's energy less that of the guest's lowest form in the perfect crystal, so a negative one means that the boundary binds it. Whether the guest would dissolve or precipitate isn't tested.", "known_errors": "In our tests on 14 cases in metals, twice the area moved the lowest segregation energy by 0.04 eV on average (6% of the mean size, and at most 0.20 eV), and the change in the work of separation by 0.05 eV on average (5% of the mean size, and at most 0.39 eV). Harder searches on other potentials found a form over 0.05 eV lower, in the bulk or at the boundary, in none of 40 random cases, and on the faces in 1 of 40.", "lab_check": "This sort missed its lab check, of segregation energies in metals. Differences between guests' enthalpies in one metal were off by 0.43 eV, or 139% of their measured size. The median of three of our higher-energy boundaries stood for a polycrystal. Ours is the lowest site's energy at 0 K, while a measurement is made hot, and averages over many sites.", "clean_boundary": {"method": "r²SCAN", "crystal": "fcc", "sigma": 5, "disorientation_deg": 36.87, "energy_J_m2": 0.999, "excess_volume_A": 0.35, "work_of_separation_J_m2": 2.86, "roomiest_hole_radius_A": 2.02, "roomiest_hole_radius_in_the_bulk_A": 1.79, "repeat_in_coincidence_cells": 1, "found_by": "A search of 1,082 trials on interatomic potentials, ranked by the learned PET-MAD, varied the grains' slide, the boundary's number of atoms and its repeat, at the crystal's composition. r²SCAN relaxed the lowest candidates, and this is the lowest of those that ended soundly, or the simplest that ties with it."}, "in_the_perfect_crystal": [{"form": "in place of Cu", "r²SCAN": {"site_without_the_guest": {"neighbours": "12 Cu at a mean 2.53 Å", "Voronoi_volume_A3": 11.4}, "guest_to_neighbours_A": {"Cu": [2.57, 2.57, 2.57, 2.57, 2.57, 2.57, 2.57, 2.57, 2.57, 2.57, 2.57, 2.57]}, "guest_Voronoi_volume_A3": 12.0, "largest_move_of_the_host_A": 0.04, "guest_Bader_charge_e": 0.57, "guest_Hirshfeld_moment_muB": 0.0}, "PBEsol": {"guest_Hirshfeld_moment_muB": 0.0}, "RPBE": {"guest_Hirshfeld_moment_muB": 0.0}}], "at_the_boundary": [{"form": "in place of Cu, on the plane (the roomiest site)", "such_places_per_nm2": 7.0, "r²SCAN": {"site_without_the_guest": {"neighbours": "12 Cu at a mean 2.63 Å", "Voronoi_volume_A3": 13.3}, "guest_to_neighbours_A": {"Cu": [2.62, 2.62, 2.63, 2.63, 2.66, 2.66, 2.66, 2.66, 2.68, 2.68, 2.7, 2.7]}, "guest_Voronoi_volume_A3": 13.8, "largest_move_of_the_host_A": 0.08, "guest_Bader_charge_e": 0.62, "guest_Hirshfeld_moment_muB": 0.0, "segregation_energy_eV": -0.32}, "PBEsol": {"guest_Hirshfeld_moment_muB": 0.0}, "RPBE": {"guest_Hirshfeld_moment_muB": 0.0}}, {"form": "in place of Cu, 1.7 Å from the plane", "such_places_per_nm2": 13.99, "r²SCAN": {"site_without_the_guest": {"neighbours": "11 Cu at a mean 2.55 Å", "Voronoi_volume_A3": 12.5}, "guest_to_neighbours_A": {"Cu": [2.51, 2.51, 2.55, 2.61, 2.62, 2.62, 2.64, 2.65, 2.71, 2.72, 2.75, 3.11]}, "guest_Voronoi_volume_A3": 13.4, "largest_move_of_the_host_A": 0.23, "guest_Bader_charge_e": 0.62, "guest_Hirshfeld_moment_muB": 0.0, "segregation_energy_eV": -0.26}}, {"form": "in place of Cu, 2.6 Å from the plane", "such_places_per_nm2": 13.99, "r²SCAN": {"site_without_the_guest": {"neighbours": "12 Cu at a mean 2.53 Å", "Voronoi_volume_A3": 11.5}, "guest_to_neighbours_A": {"Cu": [2.52, 2.52, 2.56, 2.57, 2.57, 2.59, 2.59, 2.59, 2.61, 2.61, 2.62, 2.62]}, "guest_Voronoi_volume_A3": 12.2, "largest_move_of_the_host_A": 0.11, "guest_Bader_charge_e": 0.58, "guest_Hirshfeld_moment_muB": 0.0, "segregation_energy_eV": -0.19}}, {"form": "in place of Cu, 3.4 Å from the plane (the tightest site)", "such_places_per_nm2": 13.99, "r²SCAN": {"site_without_the_guest": {"neighbours": "12 Cu at a mean 2.53 Å", "Voronoi_volume_A3": 11.4}, "guest_to_neighbours_A": {"Cu": [2.48, 2.55, 2.55, 2.56, 2.56, 2.57, 2.57, 2.57, 2.59, 2.6, 2.62, 2.62]}, "guest_Voronoi_volume_A3": 12.0, "largest_move_of_the_host_A": 0.13, "guest_Bader_charge_e": 0.58, "guest_Hirshfeld_moment_muB": 0.0, "segregation_energy_eV": -0.08}}, {"form": "on a site of Cu, whose atom it has pushed into a hole, on the plane", "such_places_per_nm2": 7.0, "r²SCAN": {"site_without_the_guest": {"neighbours": "12 Cu at a mean 2.63 Å", "Voronoi_volume_A3": 13.3}, "guest_to_neighbours_A": {"Cu": [2.55, 2.64, 2.64, 2.65, 2.65, 2.65, 2.65, 2.71, 2.71, 2.71, 2.71, 2.72, 2.73]}, "guest_Voronoi_volume_A3": 13.3, "largest_move_of_the_host_but_for_the_pushed_atom_A": 0.45, "guest_Bader_charge_e": 0.62, "guest_Hirshfeld_moment_muB": 0.0, "segregation_energy_eV": -0.01}}, {"form": "in place of Cu, 1.1 Å from the plane", "such_places_per_nm2": 13.99, "r²SCAN": {"site_without_the_guest": {"neighbours": "10 Cu at a mean 2.49 Å", "Voronoi_volume_A3": 11.8}, "guest_to_neighbours_A": {"Cu": [2.35, 2.51, 2.51, 2.55, 2.56, 2.56, 2.6, 2.6, 2.69, 2.69]}, "guest_Voronoi_volume_A3": 13.0, "largest_move_of_the_host_A": 0.37, "guest_Bader_charge_e": 0.57, "guest_Hirshfeld_moment_muB": 0.0, "segregation_energy_eV": 0.21}}], "lowest_form": {"segregation_energy_eV": {"r²SCAN": -0.32, "PBEsol": -0.34, "RPBE": -0.16}, "agreement": "The methods agree on the sign. In r²SCAN, PBEsol and RPBE the boundary binds the guest. They span 0.18 eV, or 53% of the largest."}, "cohesion": {"method": "The cell is parted at the weakest cut that was found for the clean boundary (others may be as weak) by 13 Å of vacuum, with a dipole correction, and relaxed. The change in the work of separation is the guest's energy on the faces less that in its lowest form at the boundary (Rice and Wang's measure), so a positive one strengthens it and a negative one embrittles it. This is ideal brittle parting, with no plasticity, and it matters only as far as the guest gathers there. r²SCAN relaxed 3 of the potential's forms on the faces.", "lab_check": "This sort passed its lab check, of the sign of a guest's effect on cohesion in metals. Most of those measurements are loose, and the size of the change is unchecked.", "with_the_guest_in_its_lowest_form_on_or_just_under_either_face": {"form": "in place of Cu, 2.2 Å beneath the outermost plane of a face", "r²SCAN": {"site_without_the_guest": {"neighbours": "12 Cu at a mean 2.52 Å", "Voronoi_volume_A3": 11.3}, "guest_to_neighbours_A": {"Cu": [2.45, 2.56, 2.57, 2.57, 2.57, 2.58, 2.58, 2.58, 2.58, 2.59, 2.59, 2.61]}, "guest_Voronoi_volume_A3": 12.0, "largest_move_of_the_host_A": 0.15, "guest_Bader_charge_e": 0.61, "guest_Hirshfeld_moment_muB": 0.0, "change_in_work_function_eV": -0.07, "segregation_energy_eV": -0.46}, "PBEsol": {"guest_Hirshfeld_moment_muB": 0.0}, "RPBE": {"guest_Hirshfeld_moment_muB": 0.0}, "change_in_work_of_separation_eV_per_guest": {"r²SCAN": -0.14, "PBEsol": -0.1, "RPBE": -0.24}, "at_this_coverage": {"r²SCAN": {"J_m2": -0.03, "percent_of_the_clean_work": -0.9}}, "agreement": "The methods agree on the sign. In r²SCAN, PBEsol and RPBE it lowers the work of separation of the boundary. They span 0.14 eV, or 58% of the largest."}, "with_the_guest_left_where_that_cut_finds_it": {"form": "in place of Cu, 0.1 Å beyond the outermost plane of a face", "r²SCAN": {"site_without_the_guest": {"neighbours": "6 Cu at a mean 2.46 Å"}, "guest_to_neighbours_A": {"Cu": [2.53, 2.54, 2.55, 2.55, 2.55, 2.57]}, "largest_move_of_the_host_A": 0.06, "guest_Bader_charge_e": 0.39, "guest_Hirshfeld_moment_muB": 2.5, "change_in_work_function_eV": -0.04, "segregation_energy_eV": 1.28}, "PBEsol": {"guest_Hirshfeld_moment_muB": 1.67}, "RPBE": {"guest_Hirshfeld_moment_muB": 2.44}, "change_in_work_of_separation_eV_per_guest": {"r²SCAN": 1.6, "PBEsol": 1.89, "RPBE": 1.68}, "at_this_coverage": {"r²SCAN": {"J_m2": 0.3, "percent_of_the_clean_work": 10.5}}, "agreement": "The methods agree on the sign. In r²SCAN, PBEsol and RPBE it raises the work of this parting, which isn't the easiest. They span 0.29 eV, or 15% of the largest."}}, "structure": {"about": "The lowest form at the boundary, relaxed in r²SCAN, in Å, from the guest outwards. The boundary is normal to z.", "cell": [[10.727, 0.0, 0.0], [3.576, 7.995, 0.0], [0.0, 0.0, 24.686]], "atoms": "W 0.00 0.00 0.00; Cu -1.81 1.51 -1.15; Cu -1.81 1.51 1.14; Cu 1.82 1.52 1.14; Cu 1.82 1.52 -1.14; Cu 1.82 -0.89 1.72; Cu -1.81 -0.89 1.73; Cu 1.82 -0.89 -1.73; Cu -1.81 -0.90 -1.73; Cu 0.00 0.68 2.59; Cu 0.01 0.68 -2.59; Cu 0.00 -2.45 1.13; Cu 0.01 -2.45 -1.14; Cu 0.00 3.09 -1.64; Cu 0.00 3.09 1.64; Cu -3.57 -0.05 0.00; Cu 3.57 -0.05 0.00; Cu 0.00 -1.69 3.42; Cu 0.00 -1.69 -3.42; Cu 1.82 3.95 0.00; Cu -1.81 3.97 0.00; Cu -3.59 0.67 -2.58; Cu -3.59 0.67 2.58; Cu 3.59 0.67 2.59; Cu 3.59 0.67 -2.59; Cu -1.79 2.31 3.41; Cu -1.79 2.31 -3.41; Cu 1.79 2.31 3.41; Cu 1.80 2.31 -3.41; Cu -3.57 -2.49 1.13; Cu 3.58 -2.48 1.13; Cu -3.57 -2.49 -1.14; Cu 3.58 -2.48 -1.14; Cu -1.80 -0.10 4.18; Cu 1.80 -0.10 4.18; Cu -1.79 -0.10 -4.18; Cu 1.80 -0.10 -4.18; Cu 1.79 -3.31 2.57; Cu 1.79 -3.31 -2.58; Cu -1.79 -3.34 2.56; Cu -1.79 -3.34 -2.56; Cu -3.59 3.11 -1.69; Cu -3.59 3.11 1.69; Cu 3.59 3.12 1.70; Cu 3.60 3.12 -1.71; Cu 0.00 1.49 4.99; Cu 0.00 1.49 -4.99; Cu -3.59 -1.70 3.41; Cu -3.58 -1.70 -3.42; Cu 3.60 -1.69 3.42; Cu 3.60 -1.70 -3.42; Cu -5.36 -0.89 1.67; Cu -5.36 -0.90 -1.67; Cu 5.36 1.52 1.13; Cu 5.36 1.52 -1.13; Cu 0.00 3.88 4.16; Cu 0.00 3.88 -4.16; Cu -1.79 -2.51 4.97; Cu -1.79 -2.51 -4.97; Cu 1.79 -2.50 4.97; Cu 1.79 -2.51 -4.98; Cu 0.00 -0.90 5.79; Cu 0.01 -0.90 -5.79; Cu -3.58 1.50 4.98; Cu -3.58 1.50 -4.98; Cu 3.58 1.50 4.98; Cu 3.59 1.49 -4.98; Cu 5.36 3.96 0.00; Cu -3.57 3.89 4.16; Cu -3.57 3.89 -4.17; Cu 3.58 3.89 4.16; Cu 3.58 3.89 -4.17; Cu 5.37 2.31 3.41; Cu 5.37 2.31 -3.41; Cu -5.36 -0.11 4.17; Cu -5.36 -0.11 -4.18; Cu -1.78 3.10 5.79; Cu 1.79 3.10 5.79; Cu -1.78 3.09 -5.79; Cu 1.79 3.09 -5.79; Cu -5.36 -3.33 2.56; Cu -5.36 -3.34 -2.56; Cu -1.79 0.70 6.57; Cu -1.79 0.70 -6.57; Cu 1.79 0.70 6.57; Cu 1.80 0.70 -6.57; Cu -3.57 -0.90 5.79; Cu -3.57 -0.90 -5.79; Cu 3.58 -0.90 5.79; Cu 3.58 -0.90 -5.80; Cu 0.00 -3.30 6.56; Cu 0.00 -3.30 -6.57; Cu 0.00 2.30 7.39; Cu -5.36 -2.52 4.98; Cu -5.36 -2.52 -4.99; Cu 0.00 2.30 -7.39; Cu -1.79 -1.69 7.38; Cu 1.79 -1.70 7.38; Cu -1.78 -1.69 -7.38; Cu 1.79 -1.70 -7.38; Cu -3.57 -3.31 6.57; Cu -3.57 -3.30 -6.57; Cu 3.58 -3.30 6.57; Cu 3.58 -3.30 -6.57; Cu 0.01 -0.10 8.19; Cu 0.00 -0.10 -8.19; Cu 5.37 3.10 5.79; Cu 5.37 3.10 -5.79; Cu 5.37 0.70 6.57; Cu 5.37 0.70 -6.57; Cu -3.57 2.30 7.38; Cu -3.57 2.30 -7.38; Cu 3.58 2.31 7.38; Cu 3.58 2.31 -7.38; Cu -3.57 -0.10 8.19; Cu -3.57 -0.10 -8.19; Cu 3.58 -0.09 8.19; Cu 3.58 -0.10 -8.19; Cu -1.78 1.49 8.94; Cu 1.79 1.49 8.94; Cu -1.78 1.49 -8.95; Cu 1.80 1.49 -8.94; Cu -1.78 3.90 8.19; Cu -1.78 3.90 -8.19; Cu 1.79 3.90 8.19; Cu 1.79 3.90 -8.19; Cu -5.36 -1.70 7.38; Cu -5.36 -1.70 -7.38; Cu 0.01 -2.51 8.94; Cu 0.00 -2.51 -8.94; Cu -3.57 -2.51 8.94; Cu -3.57 -2.51 -8.94; Cu 3.58 -2.51 8.94; Cu 3.58 -2.51 -8.94; Cu -1.78 -0.87 9.78; Cu 1.79 -0.87 9.78; Cu -1.78 -0.87 -9.79; Cu 1.79 -0.87 -9.78; Cu 0.01 3.13 9.78; Cu 0.01 3.13 -9.79; Cu 5.37 1.49 8.94; Cu 5.37 1.49 -8.95; Cu 5.37 3.90 8.19; Cu 5.37 3.90 -8.19; Cu 0.01 0.69 10.67; Cu 0.01 0.69 -10.67; Cu -3.57 3.13 9.78; Cu -3.57 3.13 -9.79; Cu 3.58 3.13 9.78; Cu 3.58 3.13 -9.79; Cu -5.36 -0.87 9.78; Cu -5.36 -0.87 -9.79; Cu -3.57 0.69 10.67; Cu -3.57 0.69 -10.67; Cu 3.58 0.69 10.67; Cu 3.58 0.69 -10.67; Cu -1.78 -3.30 10.67; Cu 1.79 -3.30 10.67; Cu -1.78 -3.30 -10.67; Cu 1.79 -3.30 -10.67; Cu 0.01 -1.72 11.21; Cu 0.01 -1.72 -11.21; Cu -1.78 2.28 11.21; Cu 1.79 2.28 11.21; Cu -1.78 2.28 -11.21; Cu 1.79 2.28 -11.21; Cu -3.57 -1.72 11.21; Cu -3.57 -1.72 -11.21; Cu 3.58 -1.72 11.21; Cu 3.58 -1.72 -11.21; Cu -5.36 -3.30 10.67; Cu -5.36 -3.30 -10.67; Cu -1.78 -0.17 12.34; Cu 1.79 -0.17 12.34; Cu 5.37 2.28 11.21; Cu 5.37 2.28 -11.21; Cu 0.01 3.83 12.34; Cu -3.57 3.83 12.34; Cu 3.58 3.83 12.34; Cu -5.36 -0.17 12.34"}, "run_times": ["relaxations with the learned potential PET-MAD, which propose the guest's sites, 3 runs (108 to 180 atoms): 102 to 185 s each on 16 vCPUs (AMD EPYC, Intel Xeon).", "r²SCAN relaxation, 5 runs (108 to 180 atoms): 95 to 440 s each on 8 vCPUs (AMD EPYC).", "r²SCAN single point, with a search for lower electronic states, in the DFT code (108 atoms): 354 s on 16 vCPUs (AMD EPYC).", "r²SCAN single point, with a search for lower electronic states, in the DFT code, 7 runs (108 to 181 atoms): 29 to 73 s each on one H200.", "PBEsol stresses of the perfect crystal, for its lattice, in the DFT code (1 atoms): 4 s on 16 vCPUs (AMD EPYC).", "PBEsol single point, with a search for lower electronic states, in the DFT code, 2 runs (108 atoms): 319 to 546 s each on 8 vCPUs (AMD EPYC, Intel Xeon).", "RPBE stresses of the perfect crystal, for its lattice, in the DFT code (1 atoms): 5 s on 16 vCPUs (AMD EPYC).", "RPBE single point, with a search for lower electronic states, in the DFT code, 2 runs (108 atoms): 466 to 915 s each on 8 vCPUs (AMD EPYC).", "r²SCAN relaxation, 9 runs (180 atoms): 15 to 30 s each on one H200.", "r²SCAN relaxation, 3 runs (180 to 181 atoms): 13 to 19 s each on one H100.", "r²SCAN single point, with a search for lower electronic states, in the DFT code, 4 runs (180 atoms): 41 to 94 s each on one H100.", "PBEsol single point, with a search for lower electronic states, in the DFT code, 4 runs (180 atoms): 28 to 42 s each on one H200.", "RPBE single point, with a search for lower electronic states, in the DFT code, 3 runs (180 atoms): 39 to 49 s each on one H200.", "RPBE single point, with a search for lower electronic states, in the DFT code (180 atoms): 31 s on one H100.", "PBEsol single point, with a search for lower electronic states, in the DFT code (180 atoms): 823 s on 16 vCPUs (AMD EPYC).", "RPBE single point, with a search for lower electronic states, in the DFT code (180 atoms): 585 s on 16 vCPUs (AMD EPYC)."]}